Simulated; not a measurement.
{"series": "A film of ZrO₂, 8 cation planes thick, at the polar bulk's lattice, between Ir(110) electrodes", "what_changes": "the film's phase, on a face of the fluorite's cube", "about": "These values are gathered from the members' own records, and the series may have further members that aren't given here. A pair of members is compared in the methods that have both. The methods disagree on it if two put it in opposite orders, each by more than any stated margin, and it's otherwise too close to tell if one is within that margin. Signs are counted likewise. A percentage is null where the mean size is within the margin. Agreement between methods doesn't show that they're right.", "quantities": [{"quantity": "the mean of the two faces' electron barriers, with HSE06's band edges, in eV", "methods_and_checks": ["Each is a shorted, periodic stack at 0 K, relaxed in r²SCAN+rVV10 in VASP from one domain, with interfaces that the learned potential PET-MAD proposed. The other methods are single points on that structure. The electrodes are strained onto the film, by amounts and in cells that can differ between members. An alloy is one ordered arrangement. A stack with an electrode of pure Fe, Co or Ni has collinear spin, and any other has no spin, even if it's magnetic. A barrier is the distance from the Fermi level to the film's band edge, extrapolated to its outermost cations along the straight line of the electrostatic potential at its middle's atoms, whose slope is the field. In a polar (001) fluorite that line is fitted with a tail from each face, which falls to 31% a plane, so its field is the one that the middle would have without the faces' distortions. The values with HSE06's edges are r²SCAN+rVV10's, moved by HSE06's shift of the edge in the film's bulk, so for one bulk their changes are r²SCAN+rVV10's own. These ideal interfaces miss our marks against measured ones, which are rough, oxidised and full of defects. Our 52 barriers with HSE06's edges are a mean of 0.6 eV (28%) off, counting three that we couldn't calculate as wholly wrong, and their changes between electrodes 0.47 eV (94%), with 71% of signs right. In GaN the Fermi level always came out too near the valence band, by up to 1.2 eV. In our own tests, HSE06 in the whole stack differed from its edges alone by a mean of 0.15 eV, and by up to 0.7 (25%). An electrode twice as thick moved two stacks' barriers by up to 0.07 eV (3%), and Quantum ESPRESSO matched VASP's PBEsol barriers to a mean of 0.01 eV (under 1%). Faces of nearly the same energy can have very different barriers, and the search can miss a lower one. Between HfO₂, Hf₀.₅Zr₀.₅O₂ and ZrO₂ on one electrode, beyond the usual shift between those films, 30% of the barriers differed by over 0.25 eV (14% of their mean), and the worst by 2.5 eV, which can reverse the change on switching. So such a difference may come from the face that was found, and not from the film or electrode."], "members": [{"member": "monoclinic (P2₁/c)", "HSE06's edges on r²SCAN+rVV10's line-up": 1.8}, {"member": "polar (Pca2₁)", "HSE06's edges on r²SCAN+rVV10's line-up": 2.6}, {"member": "tetragonal (P4₂/nmc)", "note": "The film is reconstructed at a face, which can move a barrier by several tenths of an eV.", "HSE06's edges on r²SCAN+rVV10's line-up": 2.31}]}, {"quantity": "the mean of the two faces' electron barriers, in eV", "methods_and_checks": ["Each is a shorted, periodic stack at 0 K, relaxed in r²SCAN+rVV10 in VASP from one domain, with interfaces that the learned potential PET-MAD proposed. The other methods are single points on that structure. The electrodes are strained onto the film, by amounts and in cells that can differ between members. An alloy is one ordered arrangement. A stack with an electrode of pure Fe, Co or Ni has collinear spin, and any other has no spin, even if it's magnetic. A barrier is the distance from the Fermi level to the film's band edge, extrapolated to its outermost cations along the straight line of the electrostatic potential at its middle's atoms, whose slope is the field. In a polar (001) fluorite that line is fitted with a tail from each face, which falls to 31% a plane, so its field is the one that the middle would have without the faces' distortions. These ideal interfaces miss our marks against measured ones, which are rough, oxidised and full of defects. Our 52 barriers with HSE06's edges are a mean of 0.6 eV (28%) off, counting three that we couldn't calculate as wholly wrong, and their changes between electrodes 0.47 eV (94%), with 71% of signs right. In GaN the Fermi level always came out too near the valence band, by up to 1.2 eV. In our own tests, HSE06 in the whole stack differed from its edges alone by a mean of 0.15 eV, and by up to 0.7 (25%). An electrode twice as thick moved two stacks' barriers by up to 0.07 eV (3%), and Quantum ESPRESSO matched VASP's PBEsol barriers to a mean of 0.01 eV (under 1%). Faces of nearly the same energy can have very different barriers, and the search can miss a lower one. Between HfO₂, Hf₀.₅Zr₀.₅O₂ and ZrO₂ on one electrode, beyond the usual shift between those films, 30% of the barriers differed by over 0.25 eV (14% of their mean), and the worst by 2.5 eV, which can reverse the change on switching. So such a difference may come from the face that was found, and not from the film or electrode."], "members": [{"member": "monoclinic (P2₁/c)", "r²SCAN+rVV10": 1.41, "PBEsol": 1.17, "LDA": 1.12, "RPBE": 1.24, "TASK": 1.79}, {"member": "polar (Pca2₁)", "r²SCAN+rVV10": 2.2, "PBEsol": 1.89, "LDA": 1.85, "RPBE": 1.95, "TASK": 2.58}, {"member": "tetragonal (P4₂/nmc)", "note": "The film is reconstructed at a face, which can move a barrier by several tenths of an eV.", "r²SCAN+rVV10": 1.89, "PBEsol": 1.59, "LDA": 1.54, "RPBE": 1.64, "TASK": 2.23}], "agreement": {"margin": 0.05, "all methods": {"on_each_member's_sign": {"agree": 3, "disagree": 0}, "on_each_pair's_order": {"agree": 3, "disagree": 0}}, "PBEsol against r²SCAN+rVV10": {"on_each_member's_sign": {"agree": 3, "disagree": 0}, "on_each_pair's_order": {"agree": 3, "disagree": 0}, "mean_difference": -0.283, "mean_absolute_difference_as_percent_of_the_mean_size": 15.5, "mean_absolute_difference_in_changes_between_members_as_percent_of_their_mean_size": 8.9}, "LDA against r²SCAN+rVV10": {"on_each_member's_sign": {"agree": 3, "disagree": 0}, "on_each_pair's_order": {"agree": 3, "disagree": 0}, "mean_difference": -0.33, "mean_absolute_difference_as_percent_of_the_mean_size": 18.0, "mean_absolute_difference_in_changes_between_members_as_percent_of_their_mean_size": 7.6}, "RPBE against r²SCAN+rVV10": {"on_each_member's_sign": {"agree": 3, "disagree": 0}, "on_each_pair's_order": {"agree": 3, "disagree": 0}, "mean_difference": -0.223, "mean_absolute_difference_as_percent_of_the_mean_size": 12.2, "mean_absolute_difference_in_changes_between_members_as_percent_of_their_mean_size": 10.1}, "TASK against r²SCAN+rVV10": {"on_each_member's_sign": {"agree": 3, "disagree": 0}, "on_each_pair's_order": {"agree": 3, "disagree": 0}, "mean_difference": 0.367, "mean_absolute_difference_as_percent_of_the_mean_size": 20.0, "mean_absolute_difference_in_changes_between_members_as_percent_of_their_mean_size": 5.1}}}, {"quantity": "the energy over the polar capacitor's, in meV per formula unit", "methods_and_checks": ["Each is a shorted, periodic stack at 0 K, relaxed in r²SCAN+rVV10 in VASP from one domain, with interfaces that the learned potential PET-MAD proposed. The other methods are single points on that structure. The electrodes are strained onto the film, by amounts and in cells that can differ between members. An alloy is one ordered arrangement. A stack with an electrode of pure Fe, Co or Ni has collinear spin, and any other has no spin, even if it's magnetic. These energies have no measured values to be checked against. Faces of nearly the same energy can have very different barriers, and the search can miss a lower one. Between HfO₂, Hf₀.₅Zr₀.₅O₂ and ZrO₂ on one electrode, beyond the usual shift between those films, 30% of the barriers differed by over 0.25 eV (14% of their mean), and the worst by 2.5 eV, which can reverse the change on switching. So such a difference may come from the face that was found, and not from the film or electrode."], "members": [{"member": "monoclinic (P2₁/c)", "r²SCAN+rVV10": -24.35, "PBEsol": -42.62, "LDA": -25.47, "RPBE": -99.47}, {"member": "tetragonal (P4₂/nmc)", "note": "The film is reconstructed at a face, which can move a barrier by several tenths of an eV.", "r²SCAN+rVV10": 39.74, "PBEsol": 36.35, "LDA": 39.03, "RPBE": 19.25}], "agreement": {"margin": 3.0, "all methods": {"on_each_member's_sign": {"agree": 2, "disagree": 0}, "on_each_pair's_order": {"agree": 1, "disagree": 0}}, "PBEsol against r²SCAN+rVV10": {"on_each_member's_sign": {"agree": 2, "disagree": 0}, "on_each_pair's_order": {"agree": 1, "disagree": 0}, "mean_difference": -10.8, "mean_absolute_difference_as_percent_of_the_mean_size": 33.8, "mean_absolute_difference_in_changes_between_members_as_percent_of_their_mean_size": 23.2}, "LDA against r²SCAN+rVV10": {"on_each_member's_sign": {"agree": 2, "disagree": 0}, "on_each_pair's_order": {"agree": 1, "disagree": 0}, "mean_difference": -0.915, "mean_absolute_difference_as_percent_of_the_mean_size": 2.9, "mean_absolute_difference_in_changes_between_members_as_percent_of_their_mean_size": 0.6}, "RPBE against r²SCAN+rVV10": {"on_each_member's_sign": {"agree": 2, "disagree": 0}, "on_each_pair's_order": {"agree": 1, "disagree": 0}, "mean_difference": -47.8, "mean_absolute_difference_as_percent_of_the_mean_size": 149.2, "mean_absolute_difference_in_changes_between_members_as_percent_of_their_mean_size": 85.2}}}]}